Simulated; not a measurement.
{"material": "Cc Cu₂SnS₃(010) on Fd-3m Ca₂Nb₂O₇(110)", "family": "junctions of semiconductors and insulators", "design": {"substrate": "Ca2Nb2O7", "film": "Cu2SnS3", "fit": 1}, "method": "One abrupt interface between two stoichiometric slabs in vacuum, at 0 K, with the film strained to the substrate. Indices are on the axes of each space group's standard setting. Each crystal was relaxed beforehand in r²SCAN+rVV10 in VASP. The learned potential PET-MAD ranked its faces and endings, and with D3 chose the arrangement, and but for magnetic metals and some other magnets set the film's thinning and inner displacements and each slab's far face, which DFT holds as they are. r²SCAN+rVV10 in our DFT code (PAW, 480 eV, dipole correction) relaxed up to 6 Å on each side of the interface, and the same atoms of each slab alone, for up to three pairs of endings. The values are those of the pair with the highest work of separation less the cost of its two cuts, which is the potential's less what the bare slabs gain in DFT. Band edges are those of the unstrained bulk crystals in HSE06, plus any spin–orbit shift from r²SCAN in VASP, lined up by the atoms' potentials in each slab's middle, and followed to the interface along any field there.", "check_against_measurements": {"summary": "The valence offsets were compared with published measurements on 103 pairs, whatever face was measured, and the conduction offsets on 40, many of them derived from measured gaps. They were 0.91 and 0.93 eV off (root mean square). Half of the valence offsets were within 0.38 eV, but 19 missed by over 1 eV, and the worst by 3.9 eV. Sorted afterwards, those with a face that is said to be made neutral by a partly filled plane, or with a warning of a field, did no better than predicting no change, and those with a gap of over 6 eV were about 1.2 eV off. The work and the dipole are unchecked. About a fifth of the library was added after this comparison: most of its magnets, ordered alloys and semimetals, every crystal of over 24 atoms, and those with Pr, Nd or a noble gas.", "properties": {"valence offset": {"bar": "missed, with a mean error in a change of 0.92 eV, against a bar of 0.35 and 1.76 for predicting no change", "least_change_taken_as_resolved": "0.95 eV"}, "conduction offset": {"bar": "missed, with a mean error in a change of 0.70 eV, against a bar of 0.35 and 1.42 for predicting no change", "least_change_taken_as_resolved": "0.95 eV"}}}, "known_limit": "Our DFT code often warns that a k-mesh, which is shifted off Γ, lacks the crystal's symmetry. For 107 bulk crystals with that warning, the HSE06 gaps were within 0.1 eV of VASP's. Its effect on the slabs is untested.", "warnings": ["Nothing tests how far the two crystals would react in time, or whether this interface could be grown. Other faces, endings or oxygen contents can give very different values."], "caution": "Some of these results are doubtful; see the notes after them.", "substrate": {"formula": "Ca2Nb2O7", "space_group": "Fd-3m", "lattice_lengths_A": [10.415, 10.415, 10.415], "face": "(110)", "cells_in_the_ending": 1, "outer_planes_before_relaxing": "O₂, CaNb at 0.4 Å, O₂ at 0.8 Å, Ca₂Nb₂O₆ at 2.3 Å (the cut goes through a plane of O₄, and leaves it partly filled, with O₂)", "on_the_relaxed_bare_face": "each element's outermost atom lies at a depth of 0.0 Å for O, 0.5 Å for Nb and 0.5 Å for Ca", "hse06_gap_eV": 2.93, "r2scan_rvv10_gap_without_spin_orbit_coupling_eV": 2.0, "spin_orbit_coupling_included": true, "bare_ionisation_energy_eV": 6.07, "bare_electron_affinity_eV": 3.14}, "film": {"formula": "Cu2SnS3", "space_group": "Cc", "lattice_lengths_A": [6.613, 11.466, 6.634], "face": "(010)", "cells_in_the_ending": 1, "outer_planes_before_relaxing": "CuSnS₂, Cu₂S₂ at 1.9 Å", "on_the_relaxed_bare_face": "each element's outermost atom lies at a depth of 0.0 Å for S, 0.9 Å for Sn and 0.9 Å for Cu", "note": "The lattice lengths are the unstrained crystal's, and the bare levels the strained film's.", "hse06_gap_eV": 0.6, "r2scan_rvv10_gap_without_spin_orbit_coupling_eV": 0.04, "spin_orbit_coupling_included": true, "bare_ionisation_energy_eV": 5.71, "bare_electron_affinity_eV": 5.11}, "fit": "2 cells of Cu₂SnS₃(010) on 1 of Ca₂Nb₂O₇(110), with [101] along [1-10], in 76.7 Å² and 206 atoms; the film is strained by −3.5% and −3.9% in the plane and +3.5% along its normal", "values": {"valence_offset_eV": 0.91, "conduction_offset_eV": -1.41, "work_of_separation_J_per_m2": 0.86, "shortest_distance_across_A": 2.04, "interface_dipole_eV": 0.56, "alignment": "straddling (type I), with the lower conduction edge in Cu₂SnS₃ and the higher valence edge in Cu₂SnS₃"}, "standard_errors": {}, "definitions": {"valence_offset_eV": "The film's valence edge less the substrate's.", "conduction_offset_eV": "The film's conduction edge less the substrate's.", "work_of_separation_J_per_m2": "The energy to part the interface into two relaxed slabs, with the film still strained.", "shortest_distance_across_A": "The shortest distance between an atom of the substrate and one of the film.", "interface_dipole_eV": "How far joining raises the film's levels against the substrate's, from where a common vacuum level puts them."}, "search": ["the learned potential PET-MAD, with D3's dispersion, relaxed 32 placings of 2 pairs of endings, and has a work of separation of 0.87 J/m² for this one", "Ca₂Nb₂O₇ ends, before relaxing and in one cell of its face, in O₂, CaNb at 0.4 Å, O₂ at 0.8 Å, Ca₂Nb₂O₆ at 2.3 Å (the cut goes through a plane of O₄, and leaves it partly filled, with O₂)", "Cu₂SnS₃ ends, before relaxing and in one cell of its face, in CuSnS₂, Cu₂S₂ at 1.9 Å"], "other_endings": ["in the same DFT with Cu₂SnS₃ ending in CuS, CuSnS₂ at 2.0 Å (the cut goes through a plane of Cu₂S₂, and leaves it partly filled, with CuS), which ranks 0.60 J/m² behind: valence offset +0.73 eV, conduction offset −1.59 eV, dipole +0.45 eV and work of separation 0.40 J/m², with a bare ionisation energy of 5.78 eV for Cu₂SnS₃ and Cu–O nearest across (its joined cell's furthest atom, of Cu, moved 0.91 Å)"], "bonding": "shortest distance across 2.04 Å (Sn–O, the film's atom first); contacts within 1.17 times their covalent radii and 0.7 Å of both atoms' shortest: Sn–O 1.3 per nm² at 2.04 Å, Cu–O 1.3 per nm² at 2.07 Å, S–Nb 1.3 per nm² at 2.60 Å, S–Ca 1.3 per nm² at 2.76 Å", "structure": {"cell_A": [[7.365, 0.0, 0.0], [0.0, 10.415, 0.0], [0.0, 0.0, 56.0]], "symbols": "O O Ca Nb O O Ca Ca Nb Nb O O O O O O O O O O Ca Ca Nb Nb O O O O Ca Ca Nb Nb O O O O O O O O O O Ca Ca Nb Nb O O O O Ca Ca Nb Nb O O O O O O O O O O Ca Ca Nb Nb O O O O Ca Ca Nb Nb O O O O O O O O O O Ca Ca Nb Nb O O O O Ca Ca Nb Nb O O O O O O O O Ca Nb O O Cu S S Sn S Cu Cu S Sn S S Cu Cu S S Sn S Cu Cu S Sn S S Cu Cu S S Sn S Cu Cu S Sn S S Cu Cu S S Sn S Cu Cu S Sn S S Cu Cu S S Sn S Cu Cu S Sn S S Cu Cu S S Sn S Cu Cu S Sn S S Cu Cu S S Sn S Cu Cu S Sn S S Cu Cu S S Sn S Cu Cu S Sn S S Cu", "substrate_atoms": 110, "positions_from_the_learned_potential_A": [[5.86, 2.87, 6.7], [1.49, 2.87, 6.69], [3.67, 4.01, 7.25], [7.36, 3.79, 7.19], [1.39, 5.42, 7.46], [5.99, 5.42, 7.46], [1.87, 1.32, 8.9], [5.48, 1.32, 8.9], [1.74, 6.42, 9.02], [5.61, 6.42, 9.02], [3.68, 2.78, 8.97], [7.36, 0.31, 9.17], [0.0, 7.29, 8.92], [3.68, 6.15, 8.65], [0.0, 3.28, 9.0], [3.68, 10.12, 8.96], [1.47, 5.23, 10.41], [2.25, 7.93, 10.17], [5.12, 7.93, 10.17], [5.89, 5.23, 10.41], [0.0, 9.17, 10.71], [3.68, 3.81, 10.93], [7.36, 3.81, 10.89], [3.68, 9.24, 10.55], [5.9, 2.68, 11.2], [5.1, 0.07, 11.23], [2.26, 0.07, 11.23], [1.46, 2.67, 11.2], [5.52, 6.51, 12.64], [1.84, 6.51, 12.64], [5.52, 1.3, 12.64], [1.84, 1.3, 12.64], [0.0, 7.81, 12.64], [3.68, 5.21, 12.64], [3.68, 2.01, 12.64], [0.0, 0.6, 12.64], [3.68, 8.41, 12.64], [0.0, 4.61, 12.64], [5.1, 0.0, 14.06], [5.94, 2.6, 14.06], [1.42, 2.6, 14.06], [2.26, 0.0, 14.06], [3.68, 3.91, 14.48], [0.0, 9.11, 14.48], [3.68, 9.11, 14.48], [0.0, 3.91, 14.48], [2.26, 7.81, 14.9], [1.42, 5.21, 14.9], [5.94, 5.21, 14.9], [5.1, 7.81, 14.9], [1.84, 1.3, 16.32], [5.52, 1.3, 16.32], [1.84, 6.51, 16.32], [5.52, 6.51, 16.32], [3.68, 2.6, 16.32], [0.0, 0.0, 16.32], [0.0, 7.22, 16.32], [3.68, 5.8, 16.32], [0.0, 3.2, 16.32], [3.68, 9.82, 16.32], [1.42, 5.21, 17.74], [2.26, 7.81, 17.74], [5.1, 7.81, 17.74], [5.94, 5.21, 17.74], [0.0, 9.11, 18.16], [3.68, 3.91, 18.16], [0.0, 3.91, 18.16], [3.68, 9.11, 18.16], [5.94, 2.6, 18.58], [5.1, 0.0, 18.58], [2.26, 0.0, 18.58], [1.42, 2.6, 18.58], [5.47, 6.64, 19.93], [1.88, 6.64, 19.92], [5.58, 1.23, 19.94], [1.94, 1.27, 19.96], [7.36, 7.87, 20.03], [3.68, 5.27, 19.95], [3.7, 2.08, 19.97], [0.02, 0.64, 19.99], [3.69, 8.49, 19.99], [0.0, 4.63, 20.02], [5.09, 0.09, 21.41], [5.91, 2.64, 21.43], [1.45, 2.65, 21.42], [2.26, 0.07, 21.41], [3.69, 3.83, 21.64], [0.02, 9.2, 21.95], [3.7, 9.28, 22.11], [7.36, 3.77, 21.76], [2.24, 7.96, 22.37], [1.52, 5.25, 22.15], [5.85, 5.25, 22.14], [5.13, 7.97, 22.4], [1.87, 1.36, 23.77], [5.48, 1.36, 23.62], [1.77, 6.45, 23.5], [5.62, 6.42, 23.53], [3.67, 2.81, 23.62], [7.36, 0.34, 23.47], [0.01, 7.27, 23.69], [3.68, 6.24, 23.93], [7.36, 3.4, 23.69], [3.68, 10.13, 23.7], [1.46, 5.31, 25.02], [5.92, 5.32, 25.01], [3.72, 4.15, 25.31], [0.08, 3.93, 25.57], [5.87, 2.84, 26.1], [1.44, 2.8, 26.02], [0.07, 3.77, 48.65], [1.88, 2.72, 49.3], [5.65, 2.71, 49.31], [3.77, 4.28, 49.29], [3.77, 0.38, 47.38], [5.55, 6.85, 47.36], [1.97, 6.88, 47.33], [3.75, 5.52, 47.11], [7.33, 4.24, 45.42], [2.01, 2.85, 45.35], [5.49, 2.75, 45.29], [3.81, 4.26, 45.28], [1.97, 6.87, 43.35], [3.65, 5.35, 43.3], [3.86, 0.26, 43.24], [5.49, 6.84, 43.19], [5.59, 2.94, 41.49], [3.74, 4.22, 41.34], [3.74, 9.43, 41.34], [1.9, 2.94, 41.18], [5.49, 1.64, 39.49], [3.86, 5.47, 39.43], [3.65, 0.15, 39.38], [1.97, 1.66, 39.33], [0.13, 4.26, 37.41], [1.81, 2.75, 37.36], [5.7, 2.87, 37.31], [3.65, 4.24, 37.25], [3.75, 0.34, 35.56], [5.58, 6.82, 35.4], [1.9, 6.83, 35.4], [3.75, 5.54, 35.25], [7.33, 4.24, 33.55], [2.02, 2.86, 33.5], [5.49, 2.75, 33.44], [3.81, 4.26, 33.39], [1.98, 6.9, 31.42], [3.64, 5.37, 31.48], [3.85, 0.21, 31.37], [5.47, 6.88, 31.3], [5.58, 2.91, 29.63], [3.75, 4.24, 29.5], [3.68, 9.46, 29.18], [1.93, 2.95, 29.37], [5.68, 1.51, 27.62], [3.7, 5.53, 27.69], [3.67, 0.27, 27.3], [1.85, 1.51, 27.63], [3.76, 8.98, 48.65], [5.56, 7.93, 49.3], [1.97, 7.91, 49.31], [0.09, 9.49, 49.29], [0.09, 5.59, 47.38], [1.87, 1.64, 47.36], [5.65, 1.68, 47.33], [0.07, 0.32, 47.11], [3.65, 9.45, 45.42], [5.7, 8.06, 45.35], [1.8, 7.96, 45.29], [0.13, 9.47, 45.28], [5.65, 1.66, 43.35], [7.33, 0.15, 43.3], [0.17, 5.47, 43.24], [1.81, 1.63, 43.19], [1.91, 8.15, 41.49], [0.06, 9.43, 41.34], [0.06, 4.22, 41.34], [5.59, 8.14, 41.18], [1.81, 6.85, 39.49], [0.17, 0.26, 39.43], [7.34, 5.36, 39.38], [5.65, 6.87, 39.33], [3.81, 9.47, 37.41], [5.49, 7.96, 37.36], [2.02, 8.07, 37.31], [7.33, 9.45, 37.25], [0.06, 5.54, 35.56], [1.9, 1.62, 35.4], [5.58, 1.62, 35.4], [0.06, 0.33, 35.25], [3.65, 9.45, 33.55], [5.7, 8.07, 33.5], [1.81, 7.96, 33.44], [0.13, 9.47, 33.39], [5.62, 1.64, 31.47], [7.32, 0.16, 31.46], [0.16, 5.5, 31.42], [1.83, 1.61, 31.32], [1.92, 8.15, 29.6], [0.17, 9.53, 29.43], [0.06, 4.18, 29.57], [5.62, 8.31, 29.37], [1.88, 7.18, 27.26], [0.17, 0.05, 27.38], [0.08, 5.41, 27.7], [5.6, 6.49, 28.12]], "relaxed_positions_A": [[5.86, 2.87, 6.7], [1.49, 2.87, 6.69], [3.67, 4.01, 7.25], [7.36, 3.79, 7.19], [1.39, 5.42, 7.46], [5.99, 5.42, 7.46], [1.87, 1.32, 8.9], [5.48, 1.32, 8.9], [1.74, 6.42, 9.02], [5.61, 6.42, 9.02], [3.68, 2.78, 8.97], [7.36, 0.31, 9.17], [0.0, 7.29, 8.92], [3.68, 6.15, 8.65], [0.0, 3.28, 9.0], [3.68, 10.12, 8.96], [1.47, 5.23, 10.41], [2.25, 7.93, 10.17], [5.12, 7.93, 10.17], [5.89, 5.23, 10.41], [0.0, 9.17, 10.71], [3.68, 3.81, 10.93], [7.36, 3.81, 10.89], [3.68, 9.24, 10.55], [5.9, 2.68, 11.2], [5.1, 0.07, 11.23], [2.26, 0.07, 11.23], [1.46, 2.67, 11.2], [5.52, 6.51, 12.64], [1.84, 6.51, 12.64], [5.52, 1.3, 12.64], [1.84, 1.3, 12.64], [0.0, 7.81, 12.64], [3.68, 5.21, 12.64], [3.68, 2.01, 12.64], [0.0, 0.6, 12.64], [3.68, 8.41, 12.64], [0.0, 4.61, 12.64], [5.1, 0.0, 14.06], [5.94, 2.6, 14.06], [1.42, 2.6, 14.06], [2.26, 0.0, 14.06], [3.68, 3.91, 14.48], [0.0, 9.11, 14.48], [3.68, 9.11, 14.48], [0.0, 3.91, 14.48], [2.26, 7.81, 14.9], [1.42, 5.21, 14.9], [5.94, 5.21, 14.9], [5.1, 7.81, 14.9], [1.84, 1.3, 16.32], [5.52, 1.3, 16.32], [1.84, 6.51, 16.32], [5.52, 6.51, 16.32], [3.68, 2.6, 16.32], [0.0, 0.0, 16.32], [0.0, 7.22, 16.32], [3.68, 5.8, 16.32], [0.0, 3.2, 16.32], [3.68, 9.82, 16.32], [1.42, 5.21, 17.74], [2.26, 7.81, 17.74], [5.1, 7.81, 17.74], [5.94, 5.21, 17.74], [0.0, 9.11, 18.16], [3.68, 3.91, 18.16], [0.0, 3.91, 18.16], [3.68, 9.11, 18.16], [5.94, 2.6, 18.58], [5.1, 0.0, 18.58], [2.26, 0.0, 18.58], [1.42, 2.6, 18.58], [5.47, 6.65, 19.96], [1.89, 6.64, 19.95], [5.56, 1.23, 19.96], [1.92, 1.26, 19.97], [7.36, 7.86, 20.02], [3.68, 5.27, 19.96], [3.69, 2.06, 19.97], [0.01, 0.63, 19.98], [3.69, 8.48, 19.99], [0.0, 4.63, 20.02], [5.09, 0.08, 21.41], [5.92, 2.64, 21.43], [1.45, 2.65, 21.43], [2.27, 0.06, 21.4], [3.68, 3.83, 21.65], [0.02, 9.19, 21.93], [3.7, 9.24, 22.1], [7.37, 3.79, 21.77], [2.23, 7.94, 22.35], [1.51, 5.25, 22.19], [5.85, 5.25, 22.17], [5.14, 7.95, 22.36], [1.87, 1.35, 23.77], [5.49, 1.35, 23.62], [1.77, 6.46, 23.54], [5.61, 6.42, 23.55], [3.69, 2.8, 23.63], [7.37, 0.34, 23.44], [0.0, 7.27, 23.72], [3.68, 6.27, 23.95], [7.35, 3.38, 23.7], [3.68, 10.1, 23.69], [1.46, 5.29, 25.02], [5.92, 5.29, 25.0], [3.73, 4.12, 25.32], [0.09, 3.89, 25.57], [5.89, 2.82, 26.14], [1.47, 2.78, 26.01], [0.05, 3.76, 48.68], [1.85, 2.72, 49.33], [5.63, 2.7, 49.34], [3.75, 4.27, 49.32], [3.75, 0.38, 47.41], [5.53, 6.84, 47.39], [1.94, 6.88, 47.37], [3.73, 5.52, 47.14], [7.31, 4.23, 45.45], [1.99, 2.84, 45.38], [5.46, 2.74, 45.33], [3.79, 4.25, 45.31], [1.95, 6.86, 43.38], [3.63, 5.35, 43.33], [3.84, 0.25, 43.28], [5.47, 6.83, 43.22], [5.57, 2.93, 41.52], [3.72, 4.21, 41.37], [3.72, 9.42, 41.37], [1.88, 2.93, 41.22], [5.47, 1.63, 39.52], [3.83, 5.46, 39.46], [3.63, 0.14, 39.41], [1.95, 1.65, 39.36], [0.11, 4.25, 37.44], [1.79, 2.74, 37.39], [5.68, 2.86, 37.34], [3.63, 4.23, 37.29], [3.72, 0.33, 35.59], [5.56, 6.82, 35.43], [1.88, 6.82, 35.43], [3.72, 5.53, 35.28], [7.31, 4.23, 33.58], [1.99, 2.86, 33.53], [5.47, 2.74, 33.47], [3.79, 4.25, 33.42], [1.97, 6.88, 31.46], [3.62, 5.35, 31.5], [3.83, 0.21, 31.4], [5.45, 6.87, 31.33], [5.58, 2.91, 29.67], [3.75, 4.24, 29.51], [3.68, 9.45, 29.2], [1.93, 2.93, 29.38], [5.69, 1.51, 27.69], [3.7, 5.53, 27.7], [3.69, 0.27, 27.31], [1.85, 1.53, 27.62], [3.73, 8.97, 48.68], [5.54, 7.92, 49.33], [1.95, 7.91, 49.34], [0.07, 9.48, 49.32], [0.06, 5.58, 47.41], [1.85, 1.63, 47.39], [5.63, 1.67, 47.37], [0.05, 0.31, 47.14], [3.63, 9.44, 45.45], [5.67, 8.05, 45.38], [1.78, 7.95, 45.33], [0.1, 9.46, 45.31], [5.63, 1.65, 43.38], [7.31, 0.14, 43.33], [0.15, 5.46, 43.28], [1.79, 1.63, 43.22], [1.88, 8.14, 41.52], [0.04, 9.42, 41.37], [0.04, 4.21, 41.37], [5.56, 8.14, 41.22], [1.79, 6.84, 39.52], [0.15, 0.25, 39.46], [7.31, 5.35, 39.41], [5.63, 6.86, 39.36], [3.79, 9.46, 37.44], [5.47, 7.95, 37.39], [1.99, 8.06, 37.34], [7.31, 9.44, 37.29], [0.04, 5.54, 35.59], [1.88, 1.61, 35.43], [5.56, 1.61, 35.43], [0.04, 0.32, 35.28], [3.63, 9.44, 33.58], [5.68, 8.06, 33.53], [1.79, 7.95, 33.47], [0.11, 9.46, 33.42], [5.61, 1.61, 31.51], [7.31, 0.13, 31.48], [0.15, 5.49, 31.44], [1.81, 1.6, 31.35], [1.93, 8.1, 29.6], [0.17, 9.48, 29.47], [0.08, 4.19, 29.56], [5.61, 8.29, 29.39], [1.87, 7.21, 27.21], [0.18, 0.05, 27.45], [0.08, 5.4, 27.69], [5.6, 6.49, 28.14]], "largest_force_eV_per_A": 0.017}, "notes_on_the_results": {"warnings": ["Ca₂Nb₂O₇'s bare levels, and so the dipole, are those of its partly filled plane, and may be far from a real surface's. So may the line-up, where the crystals hardly bond.", "Alone, the slab of Cu₂SnS₃ has states deep in its gap, as a face that isn't fully reconstructed does. Its bare levels, the dipole and the work may therefore be far from a real surface's, and so may the line-up where the crystals hardly bond.", "r²SCAN all but closes Cu₂SnS₃'s gap, so its edges are less sure.", "The joined cell has next to no gap in r²SCAN, so the offsets depend on how the states there are filled."]}, "run_times": ["structure search with the learned potential PET-MAD and D3 (206 atoms): 620 s on 16 vCPUs (AMD EPYC).", "r²SCAN+rVV10 potentials and edges of a bulk crystal in our DFT code, 2 runs (12 to 22 atoms): 12 to 27 s each on 16 vCPUs (AMD EPYC, Intel Xeon).", "HSE06 band edges of a bulk crystal in our DFT code (22 atoms): 11 s on 60 vCPUs (AMD EPYC).", "HSE06 band edges of a bulk crystal in our DFT code (12 atoms): 27 s on 16 vCPUs (AMD EPYC).", "r²SCAN+rVV10 relaxation of a slab in our DFT code, 5 runs (96 to 206 atoms): 70 to 1,638 s each on 16 vCPUs (AMD EPYC, Intel Xeon).", "r²SCAN+rVV10 single point of a slab in our DFT code, 5 runs (96 to 206 atoms): 71 to 504 s each on 16 vCPUs (AMD EPYC, Intel Xeon)."]}